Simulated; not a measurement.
{"formula": "FrMgAlF6", "space_group": "Imma", "property": "Bader charges", "method": {"name": "r²SCAN, with Bader's analysis of the density", "program": "our DFT code", "known_error": "In our tests on over 100 crystals, our DFT code's and VASP's mean charges of an element differed by 0.01 e in the median, and by about 0.3 e at most, in perchlorates, where our DFT code's match a calculation with all the electrons."}, "notes": ["A Bader charge is not an oxidation state: in a salt it's usually smaller, and in an alloy it also counts how the atoms share the space.", "Our own script averages the atoms' charges, and gives any maximum of the density on a bond between two like atoms of a non-metal or metalloid to those atoms.", "The values leave out spin–orbit coupling.", "The remaining notes are on the crystal's structure and ground state.", "Nearly all the compounds of Fr from which the hull is built are copies of like elements' compounds, so a missing competing phase is likelier than usual.", "The gap of a halide in r²SCAN is typically 25 to 35% too narrow, by our tests."], "values": {"mean_charges_e": {"Fr": 0.96, "Mg": 1.8, "Al": 2.64, "F": -0.9}, "mean_basin_volumes_Å3": {"Fr": 37.8, "Mg": 4.5, "Al": 3.0, "F": 13.9}}, "structure": {"cell": {"a": 7.052, "b": 7.234, "c": 10.103}, "sites": [["Fr", "4e", 0, 0.25, 0.6246], ["Mg", "4a", 0, 0, 0], ["Al", "4c", 0.25, 0.25, 0.25], ["F", "4e", 0, 0.25, 0.3028], ["F", "4e", 0, 0.25, 0.9267], ["F", "16j", 0.201, 0.0742, 0.1296]], "relaxed_in": "r²SCAN", "starting_structure": "a guess, made by putting other elements into another crystal's structure, with its cell estimated from like compounds, by learned potentials and a fit to DFT's volumes"}, "ground_state": {"method": "r²SCAN", "program": "our DFT code", "energy_above_hull_meV_per_atom": 0, "magnetic_order": "none"}, "run_times": {"this_property": ["Our DFT code, r²SCAN single point with Bader charges (18 atoms, 144 k-points): 39 s on 4 vCPUs (Intel Xeon)."]}}